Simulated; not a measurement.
{"series": "Adsorption of H on bixbyite In₂O₃(111)", "what_changes": "how the surface is ended", "about": "These values are gathered from the members' own records, and the series may have further members that aren't given here. A pair of members is compared in the methods that have both. The methods disagree on it if two put it in opposite orders, each by more than any stated margin, and it's otherwise too close to tell if one is within that margin. Signs are counted likewise. A percentage is null where the mean size is within the margin. Agreement between methods doesn't show that they're right.", "quantities": [{"quantity": "adsorption energy, in eV", "methods_and_checks": ["Plane-wave PAW DFT, with one adsorbate in a periodic slab's cell. A learned potential proposed the poses, r²SCAN+rVV10 relaxed the best, and the other functionals took its lowest structure, which they relaxed again on metals and left as it was elsewhere, so another form may be lower in them. Each value is for the lowest structure found in which the adsorbate stays whole, counted from the clean slab and the free adsorbate, and is negative for binding. A member that reacted in every start, or in effect in its lowest structure, is missing. Reactions weren't searched for and no barrier was calculated, so a member with no remark on a lower product may be only metastable too. Members can also differ in their cell, as each one's coverage shows, and unlike surfaces in their slab's thickness and in how fully they're ended."], "members": [{"member": "bare bixbyite In₂O₃(111)", "note": "0.6 per nm²; H bonded to the surface's O at 0.96 Å; on a denser k-mesh than usual; this state may have a partly filled band, so its energy may depend more than usual on the coverage; its class is unchecked against measurements; its own record has a doubt", "r²SCAN+rVV10": -3.54, "rev-vdW-DF2": -3.77, "RPBE-D3": -3.46}, {"member": "fluorinated bixbyite In₂O₃(111), with 3.4 bridging F per nm²", "note": "0.6 per nm²; H bonded to the surface's O at 0.97 Å; on a denser k-mesh than usual; this state may have a partly filled band, so its energy may depend more than usual on the coverage; its class is unchecked against measurements; its own record has a doubt", "r²SCAN+rVV10": -3.0, "rev-vdW-DF2": -3.32, "RPBE-D3": -3.07}, {"member": "fluorinated bixbyite In₂O₃(111), with 10.1 F per nm²", "note": "0.6 per nm²; H bonded to the surface's O at 0.99 Å; on a denser k-mesh than usual; this state may have a partly filled band, so its energy may depend more than usual on the coverage; its class is unchecked against measurements; its own record has a doubt", "r²SCAN+rVV10": -3.15, "rev-vdW-DF2": -3.49, "RPBE-D3": -3.19}, {"member": "hydroxylated bixbyite In₂O₃(111), with 3.4 bridging OH per nm²", "note": "0.6 per nm²; H bonded to the surface's O at 0.97 Å; on a denser k-mesh than usual; this state may have a partly filled band, so its energy may depend more than usual on the coverage; its class is unchecked against measurements; its own record has a doubt", "r²SCAN+rVV10": -2.9, "rev-vdW-DF2": -3.2, "RPBE-D3": -2.95}], "agreement": {"margin": 0.05, "all methods": {"on_each_member's_sign": {"agree": 4, "disagree": 0}, "on_each_pair's_order": {"agree": 6, "disagree": 0}}, "rev-vdW-DF2 against r²SCAN+rVV10": {"on_each_member's_sign": {"agree": 4, "disagree": 0}, "on_each_pair's_order": {"agree": 6, "disagree": 0}, "mean_difference": -0.298, "mean_absolute_difference_as_percent_of_the_mean_size": 9.5, "mean_absolute_difference_in_changes_between_members_as_percent_of_their_mean_size": 16.9}, "RPBE-D3 against r²SCAN+rVV10": {"on_each_member's_sign": {"agree": 4, "disagree": 0}, "on_each_pair's_order": {"agree": 6, "disagree": 0}, "mean_difference": -0.02, "mean_absolute_difference_as_percent_of_the_mean_size": 1.9, "mean_absolute_difference_in_changes_between_members_as_percent_of_their_mean_size": 22.2}}}]}